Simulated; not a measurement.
{"film": "amorphous In–Ta oxide (In:Ta = 5:1)", "defect": "one H in an oxygen vacancy", "series": "Single H atoms in oxygen vacancies in amorphous In–Ta oxide (In:Ta = 5:1), from site to site", "method": "Plane-wave PAW DFT in our DFT code, at the one k-point (¼, ¼, ¼) and at the film's own fixed lattice. r²SCAN found the structures, with the middle of a smooth cutoff at 330 eV in the searches and then at 540 eV. HSE06, DD-PBE0 and HISS are single points at those structures, at 510 eV. DD-PBE0 has 1/ε∞ = 0.243 of exact exchange, by the film's calculated ε∞, and HISS is a double range-separated hybrid. An even number of electrons was relaxed without spin, and then tested for a lower magnetic state in r²SCAN, but in the hybrids' single points only at saddles with a narrow gap, and where Ta has about a fifth or more of r²SCAN's highest filled level. \"HSE06, relaxed\" is no single point, but has each structure converged again in HSE06. At each charge DFT relaxed starting structures about the site, and for a full shell that stayed there a learned potential proposed more. The lowest form at the site was taken, which needn't be the lowest in the cell. Where hops were searched, it then settled, step by step, into any lower minimum that it reaches with its electrons kept, either over less than 0.2 eV or, if that minimum is no hop away, by a way no higher than its lowest hop. Values are for the settled form unless they say otherwise. No search was made for single electrons on one or two Ta ions, which r²SCAN may not hold. Only forms with the H on metal were searched, and a hydroxyl beside trapped electrons may lie lower, as one did by 1.1 eV in r²SCAN in a cell of amorphous SnO₂. Further electrons count as the defect's if a metal within 4.2 Å of the H has a good share of them, so their trap may be a new bond beside it. Some starts at −1 moved metals, an O or the H by 1 to 3 Å to make room for one, and how fast such a form arises is unknown. The learned potential followed up only the first round of those starts, and only where that gave a new or lower form. A hop moves an O or H by over 1.5 Å to another site, or changes what an H is bonded to. It keeps any trapped electrons at every minimum and saddle on its way, and in r²SCAN has a barrier back of at least 0.15 eV. Its barrier is r²SCAN's highest saddle over the start, with no zero-point energy or correction for images. Where it has several, those within 0.1 eV of that one were tested too, and some lower ones, as where its prefactor is large. Its rate adds the waiting time over any of them that lengthens the wait by a quarter or more in some method. An untested one may still be the slowest. A rate is along that one way, and counts no time in any minimum but the start. A hop's end may fall further. A single hop may be undone, so these aren't the activation energies of diffusion. Climbing-image nudged elastic bands (NEBs) ran towards the likeliest neighbouring minima. A saddle was sought at each hump, and any that converged was relaxed down both sides, until saddles, or NEBs with no hump, joined the two ends, or a few rounds had run. The lowest hops found are given, with each sort of end in turn. Rates are from harmonic transition-state theory with quantum modes and no thermal expansion, times Skodje and Truhlar's tunnelling factor for a parabolic barrier. A prefactor is one saddle's rate divided by exp(−barrier/kT), so it includes the zero-point energy, which the barrier leaves out. Every method's rate has r²SCAN's prefactor, in which any other mode within 15 cm⁻¹ of zero counts as 15. The modes are the whole cell's, at the lower cutoff. Structures and charges are r²SCAN's. A metal counts as bonded to O and to H within 2.65 and 2.45 Å for In and 2.6 and 2.3 Å for Ta. A bond to O is broken or made if it passes that by 0.15 Å on both sides. Coordinates are in Å from the O, the vacant site, the H or the middle of two H.", "film's_making": "The film is modelled by 6 cubic and periodic cells of 160 atoms, with no surface and no hydrogen of their own. They're fully oxidised (In at +3, Ta at +5), so no cation dopes them, and they have no carriers. A learned potential cooled each from a melt, at 30 K/ps from 1,900 to 700 K, at no pressure. Its cations began mixed at random, and cells so small can't show whether they would separate. r²SCAN relaxed the cells to zero pressure, though a cube keeps a shear stress, mostly of 1 to 2 GPa, and aged them: it put a vacancy (neutral, and +2) or a proton at each O, or a hydride beside each metal atom, relaxed, undid that and relaxed again, and kept forms that were over 0.04 eV lower with no O–O or metal–metal bond. A wider search can still find lower ones. A sputtered or ALD film isn't made so, and its structure may differ.", "known_errors": "A random sample of defects was repeated, across some tens of amorphous oxides of In or Sn with various other cations. At the same structures, 55 r²SCAN barriers differed in VASP by 0.04 eV (root mean square; 5% of their mean). Against the RPA at the same structures, 227 barriers differed by 14% of their mean in r²SCAN, 8% in HSE06, 7% in DD-PBE0 and 18% in HISS (root mean squares). On average r²SCAN's were 7% lower, and HISS's 7% higher. The following tests are of the same methods in amorphous In–Ga–Zn oxides, and not in this film. At 34 sites r²SCAN's search was repeated with twice the effort and another seed. Of their 50 lowest barriers, 37 stayed within 0.05 eV. The rest moved by a median of 24%, and three several-fold, mostly as the defect began in another form. At the full cutoff and with opposite finite differences, 12 hops' r²SCAN prefactors moved by 0.08 of a decade (root mean square; 20%), but the harmonic approximation itself wasn't tested. Converged again in cells eight times as large, in r²SCAN at the lower cutoff, 61 barriers moved by 0.10 eV (root mean square; 12% of their mean), and most where the defect rearranges the film widely. Nine more had saddles whose filled level lay over r²SCAN's conduction edge or within 0.3 eV of it, and at least four of those ionised. Even with their electrons kept at the defect, the nine fell by 25% on average (17% in HSE06 at those structures), and two by over 75%.", "lab_check": "Nothing that this method gives for defects in this film has been checked against measurements. Against six measured amorphous oxides with Sn or Mg, HSE06's gaps were on average 31% too narrow, and HISS's and DD-PBE0's 12 and 15% off (root mean squares). What follows is of the same method in oxides of In, Ga and Zn alone. We found no measured barrier or rate that is known to be this defect's, so these values are unchecked. Models of films' anneals and transistors' drift that were built on like calculations have missed their tests against measurements.", "cell": {"atoms": "In50 Ta10 O100", "side_Å": 12.72, "film's_density_g/cm³": 7.25}, "site": "cell 6, site 86 (In2Ta), an O that was chosen at random, apart from its cell's others, but its defect then led to a lower form of the cell, in which it needn't be a typical one", "charges": [{"charge": "+1", "start": {"vacant_O_site_in_the_perfect_film": {"its_metals_(and_how_many_O_each_has)": "Ta at 1.88 Å (5 O), In at 2.16 Å (6 O), In at 2.19 Å (6 O)", "Bader_charge_e": -1.24, "electron's_potential_energy_over_the_mean_at_O_eV": -0.29}, "hydrogen_is": "H on metal", "hydrogen": [{"nearest_O_Å": 2.307, "its_metals": "In at 1.87 Å (5 O), Ta at 1.94 Å (5 O)", "Bader_charge_e": -0.51}]}, "search": "52 relaxations at neighbouring places, 23 NEBs and 28 saddles", "ionising": "It can give electrons to the conduction band, as it becomes a hydroxyl. In r²SCAN the lowest such way found has its top 1.46 eV over the start. That is only an upper bound, and has no rate, since the band lies well over its true edge at this k-point.", "hops": [{"hop": "H moves among the metals", "saddles_on_the_way": 1, "H_moves_Å": [2.36], "film's_change": {"furthest_move": "O by 1.81 Å", "move_over_0.5_Å": "16 O and 4 In", "bonds_broken": "12 In–O and 2 Ta–O", "bonds_made": "13 In–O and 3 Ta–O"}, "saddle": {"its_unstable_mode_moves_most": "O", "hydrogen": [{"nearest_O_Å": 2.386, "its_metals": "In at 1.86 Å (5 O), In at 1.90 Å (5 O)", "Bader_charge_e": -0.4}], "moving_O's_metals": "Ta at 1.86 Å (5 O), In at 2.15 Å (6 O)", "atoms_within_3.5_Å_of_the_moving_O_xyz": "O 0.00 0.00 0.00; Ta 0.73 0.09 1.71; In -0.63 1.06 -1.76; H -2.21 0.24 0.86; O 2.01 1.69 0.96; O 0.85 -0.28 -2.65; Ta 0.94 -2.02 -1.79; O -0.21 -1.29 2.57; O 1.16 -2.67 0.05; O -2.39 -0.10 -1.76; O 2.84 -0.65 -0.82; O 2.48 -0.72 1.73; In -0.55 -2.90 1.22; O 0.49 2.84 -1.39; O -0.82 -2.75 -1.58; O 0.38 1.38 3.02", "imaginary_wavenumber_cm⁻¹": 58}, "end": {"hydrogen_is": "H on metal", "hydrogen": [{"nearest_O_Å": 2.437, "its_metals": "In at 1.81 Å (4 O), In at 1.85 Å (5 O)", "Bader_charge_e": -0.42}]}, "end_over_the_start_eV": {"r²SCAN": 0.11, "HSE06": -0.09, "DD-PBE0": -0.07, "HISS": -0.28, "HSE06, relaxed": -0.07}, "barrier_eV": {"r²SCAN": 0.61, "HSE06": 0.5, "DD-PBE0": 0.51, "HISS": 0.43, "HSE06, relaxed": 0.48}, "barrier's_range_across_methods": {"eV": 0.19, "percent_of_their_mean": 37}, "repeats": [{"method": "Exact exchange with RPA correlation in our DFT code, on r²SCAN's orbitals, with a screening cutoff of 200 eV and at the same k-point and structures. The program warns of so coarse a mesh, but in one InGaZnO₄ cell a 2×2×2 one moved a level and two barriers by under 0.01 eV (about 1% of a barrier).", "barrier_eV": 0.56}], "zero-point_change_eV": 0.03, "rates": {"100 °C": {"prefactor_THz": 13.0, "log10_of_the_rate_per_second": {"r²SCAN": 4.8, "HSE06": 6.4, "DD-PBE0": 6.3, "HISS": 7.4, "HSE06, relaxed": 6.6}, "range_in_decades": 2.5, "H's_rate_over_D's": 1.0}, "250 °C": {"prefactor_THz": 16.0, "log10_of_the_rate_per_second": {"r²SCAN": 7.3, "HSE06": 8.4, "DD-PBE0": 8.3, "HISS": 9.1, "HSE06, relaxed": 8.5}, "range_in_decades": 1.8, "H's_rate_over_D's": 1.0}, "400 °C": {"prefactor_THz": 17.0, "log10_of_the_rate_per_second": {"r²SCAN": 8.7, "HSE06": 9.5, "DD-PBE0": 9.4, "HISS": 10.0, "HSE06, relaxed": 9.6}, "range_in_decades": 1.4, "H's_rate_over_D's": 1.0}}}, {"hop": "from H on metal to a hydroxyl", "saddles_on_the_way": 1, "H_moves_Å": [2.09], "film's_change": {"furthest_move": "In by 1.11 Å", "move_over_0.5_Å": "2 In", "bonds_broken": "4 In–O", "bonds_made": "4 In–O"}, "saddle": {"its_unstable_mode_moves_most": "H", "hydrogen": [{"nearest_O_Å": 1.493, "its_metals": "In at 1.81 Å (4 O)", "Bader_charge_e": -0.09}], "atoms_within_3.5_Å_of_the_moving_H_xyz": "H 0.00 0.00 0.00; O -0.33 0.01 1.46; In -0.32 1.51 -0.95; In -0.94 -2.25 1.21; In -1.36 -1.49 -1.85; O 2.05 -1.76 0.56; O -0.28 -2.81 -0.67; O 2.63 0.91 0.90; O -2.21 0.52 -1.91; O -1.02 2.79 0.57; Ta 3.01 -0.44 -0.33; In 1.05 1.11 2.73; In -2.13 0.86 2.32; O -2.87 -1.67 -0.11; O 2.42 -0.84 -2.12; O 1.29 2.97 -0.97", "imaginary_wavenumber_cm⁻¹": 1206}, "end": {"hydrogen_is": "a hydroxyl", "hydrogen": [{"nearest_O_Å": 0.975, "next_O_Å": 2.55, "between_those_O_Å": 3.08, "nearest_O's_metals": "In at 2.11 Å (6 O), In at 2.19 Å (5 O)", "Bader_charge_e": 0.52}], "trapped_electrons": {"of_the_highest_filled_level": "In with 4 O has 22% (and gains 0.85 e), In with 5 O has 7% (and gains 0.16 e)", "closest_of_those_metals": "In–In at 3.08 Å, against 3.86 in the perfect film"}}, "end_over_the_start_eV": {"r²SCAN": 0.5, "HSE06": 0.34, "DD-PBE0": 0.36, "HISS": 0.46, "HSE06, relaxed": 0.35}, "barrier_eV": {"r²SCAN": 1.44, "HSE06": 1.43, "DD-PBE0": 1.44, "HISS": 1.62, "HSE06, relaxed": 1.45}, "barrier's_range_across_methods": {"eV": 0.19, "percent_of_their_mean": 13}, "zero-point_change_eV": -0.06, "rates": {"100 °C": {"prefactor_THz": 560.0, "log10_of_the_rate_per_second": {"r²SCAN": -4.7, "HSE06": -4.5, "DD-PBE0": -4.7, "HISS": -7.1, "HSE06, relaxed": -4.8}, "range_in_decades": 2.5, "H's_rate_over_D's": 3.7}, "250 °C": {"prefactor_THz": 230.0, "log10_of_the_rate_per_second": {"r²SCAN": 0.5, "HSE06": 0.6, "DD-PBE0": 0.5, "HISS": -1.2, "HSE06, relaxed": 0.4}, "range_in_decades": 1.8, "H's_rate_over_D's": 2.2}, "400 °C": {"prefactor_THz": 170.0, "log10_of_the_rate_per_second": {"r²SCAN": 3.4, "HSE06": 3.5, "DD-PBE0": 3.4, "HISS": 2.1, "HSE06, relaxed": 3.4}, "range_in_decades": 1.4, "H's_rate_over_D's": 1.8}}}, {"hop": "from H on metal to a hydroxyl", "saddles_on_the_way": 1, "H_moves_Å": [1.66], "film's_change": {"furthest_move": "O by 0.91 Å", "move_over_0.5_Å": "5 O and 2 In", "bonds_broken": "8 In–O", "bonds_made": "6 In–O and 3 Ta–O"}, "saddle": {"its_unstable_mode_moves_most": "H", "hydrogen": [{"nearest_O_Å": 1.297, "next_O_Å": 2.51, "between_those_O_Å": 2.58, "nearest_O's_metals": "In at 2.08 Å (6 O), In at 2.19 Å (6 O), In at 2.45 Å (5 O), In at 2.46 Å (5 O)", "Bader_charge_e": -0.1}], "atoms_within_3.5_Å_of_the_moving_H_xyz": "H 0.00 0.00 0.00; O -0.08 1.29 0.00; In -2.00 -0.21 0.30; Ta 1.22 -1.80 0.66; O -1.70 0.40 -1.81; In 1.80 1.53 0.86; O 1.62 -0.49 1.98; O 2.60 -0.23 -0.57; In -0.12 -1.21 -2.53; In -0.51 2.17 -1.96; O 1.02 0.58 -2.74; O 0.79 -2.69 -1.11; O -2.59 1.48 1.35; O -2.10 -1.13 2.32; O 0.17 -2.95 1.62; In -1.00 2.65 1.82; O -0.04 1.34 3.22", "imaginary_wavenumber_cm⁻¹": 1420}, "end": {"hydrogen_is": "a hydroxyl", "hydrogen": [{"nearest_O_Å": 0.986, "next_O_Å": 2.25, "between_those_O_Å": 2.63, "nearest_O's_metals": "In at 2.09 Å (6 O), In at 2.15 Å (6 O), In at 2.51 Å (5 O)", "Bader_charge_e": 0.47}], "trapped_electrons": {"of_the_highest_filled_level": "In with 4 O has 21% (and gains 0.76 e), Ta with 5 O has 10% (and gains 0.25 e)", "closest_of_those_metals": "In–Ta at 3.44 Å, against 3.70 in the perfect film"}}, "end_over_the_start_eV": {"r²SCAN": 1.11, "HSE06": 0.95, "DD-PBE0": 0.96, "HISS": 1.11, "HSE06, relaxed": 0.94}, "barrier_eV": {"r²SCAN": 1.48, "HSE06": 1.45, "DD-PBE0": 1.46, "HISS": 1.68, "HSE06, relaxed": 1.45}, "barrier's_range_across_methods": {"eV": 0.23, "percent_of_their_mean": 15}, "zero-point_change_eV": -0.06, "rates": {"100 °C": {"prefactor_THz": 200.0, "log10_of_the_rate_per_second": {"r²SCAN": -5.7, "HSE06": -5.3, "DD-PBE0": -5.4, "HISS": -8.3, "HSE06, relaxed": -5.3}, "range_in_decades": 3.1, "H's_rate_over_D's": 4.8}, "250 °C": {"prefactor_THz": 58.0, "log10_of_the_rate_per_second": {"r²SCAN": -0.5, "HSE06": -0.2, "DD-PBE0": -0.3, "HISS": -2.4, "HSE06, relaxed": -0.2}, "range_in_decades": 2.2, "H's_rate_over_D's": 2.5}, "400 °C": {"prefactor_THz": 37.0, "log10_of_the_rate_per_second": {"r²SCAN": 2.5, "HSE06": 2.7, "DD-PBE0": 2.6, "HISS": 1.0, "HSE06, relaxed": 2.7}, "range_in_decades": 1.7, "H's_rate_over_D's": 2.0}}}]}], "note_on_the_runs": "A run of rough relaxations has up to four, with the time of all and the steps of the longest.", "run_times": ["rough r²SCAN relaxations of a search, in our DFT code, 18 runs (160 atoms): 775 to 2,162 s each on 4 vCPUs (AMD EPYC, AMD EPYC 9755, Intel Xeon).", "rough r²SCAN bands, with their saddles and descents, in our DFT code, 23 runs (160 atoms): 520 to 6,451 s each on 4 vCPUs (AMD EPYC, Intel Xeon).", "r²SCAN saddle search and single point, in our DFT code, 4 runs (160 atoms): 400 to 600 s each on 8 vCPUs (AMD EPYC, Intel Xeon).", "single points in HSE06, DD-PBE0, HISS, with the search for lower states, in our DFT code, 6 runs (160 atoms): 45 to 233 s each on one H100.", "HSE06 saddle search and single point, in our DFT code, 3 runs (160 atoms): 33 to 69 s each on one H100.", "r²SCAN relaxation and single point, in our DFT code, 3 runs (160 atoms): 278 to 344 s each on 8 vCPUs (AMD EPYC).", "HSE06 relaxation and single point, in our DFT code, 3 runs (160 atoms): 25 to 30 s each on one H100.", "the whole cell's rough r²SCAN force constants, by finite differences, in our DFT code, 4 runs (160 atoms): 204 to 237 s each on one H100.", "single point with r²SCAN, then the RPA, in our DFT code, 2 runs (160 atoms): 94 to 95 s each on one H100."]}